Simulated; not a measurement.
{"formula": "Ra2BiScO6", "space_group": "Fm-3m", "property": "effective masses", "method": {"name": "r²SCAN without spin–orbit coupling or phonons, as the bare bands' conductivity masses, averaged over each edge's carriers at 300 K", "program": "The DFT code and BoltzTraP2 26.3.1", "known_error": "In our tests against HSE06 with spin–orbit coupling, r²SCAN's mean masses were 8% off for the electrons of 12 semiconductors and 13% off for the holes of nine, which were mostly too light."}, "notes": ["The distance to the next band is the least at one k-point, among the states within 0.1 eV of the edge.", "Spin–orbit coupling on its heavy atoms can change the masses markedly.", "The remaining notes are on the crystal's structure and ground state.", "Nearly all the compounds of Ra from which the hull is built are copies of like elements' compounds, so a missing competing phase is likelier than usual.", "The gap in r²SCAN is typically 20 to 30% too narrow, by our tests."], "caution": "Some of these results are doubtful; see the notes after them.", "structure": {"cell": {"a": 8.48}, "sites": [["Ra", "8c", 0.25, 0.25, 0.25], ["Bi", "4a", 0, 0, 0], ["Sc", "4b", 0.5, 0.5, 0.5], ["O", "24e", 0.2496, 0, 0]], "relaxed_in": "r²SCAN", "starting_structure": "a guess, made by putting other elements into another crystal's structure, with its cell estimated from like compounds, by learned potentials and a fit to DFT's volumes"}, "values": {"electron_mass_mₑ": 0.55, "electron_density_of_states_mass_mₑ": 1.3, "effective_density_of_conduction_states_at_300_K_per_cm3": 3.6e+19, "conduction_bottom_at": "X", "distance_to_the_next_conduction_band_eV": 3.07, "hole_mass_mₑ": 2.2, "hole_density_of_states_mass_mₑ": 9.4, "effective_density_of_valence_states_at_300_K_per_cm3": 7.2e+20, "valence_top_at": "Γ", "distance_to_the_next_valence_band_eV": 0.0}, "ground_state": {"method": "r²SCAN", "program": "dft", "energy_above_hull_meV_per_atom": 0, "magnetic_order": "none"}, "notes_on_the_results": {"notes": ["Three bands meet at the valence top, to within 5 meV.", "HSE06 puts the conduction bottom at Γ, so the electrons' masses may differ from these."]}, "run_times": {"this_property": ["r²SCAN single point with band energies, 4 runs (10 atoms, 4×4×4 k-mesh): from 6 s (bands at 20 k-points) to 15 s (bands at 111 k-points) on 4 vCPUs (Intel Xeon), summing to 37 s.", "r²SCAN single point with band energies, 3 runs (10 atoms, 4×4×4 k-mesh): from 10 s (bands at 320 k-points) to 16 s (bands at 248 k-points) on 16 vCPUs (Intel Xeon), summing to 41 s.", "BoltzTraP2, band interpolation and Boltzmann transport (10 atoms, 7 bands, 370 irreducible k-points): 13 s on 4 vCPUs (Intel Xeon).", "Together these used 14 vCPU-minutes."]}}